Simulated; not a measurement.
{"series": "Adsorption of the compounds MF6 on fluorinated α-Al₂O₃(0001), with 15.3 bridging F per nm², beyond DFT", "what_changes": "the central atom M", "about": "These values are gathered from the members' own records, and the series may have further members that aren't given here. A pair of members is compared in the methods that have both. The methods disagree on it if two put it in opposite orders, each by more than any stated margin, and it's otherwise too close to tell if one is within that margin. Signs are counted likewise. A percentage is null where the mean size is within the margin. Agreement between methods doesn't show that they're right.", "quantities": [{"quantity": "adsorption energy, in eV", "methods_and_checks": ["Plane-wave PAW DFT, with one adsorbate in a periodic slab's cell. A learned potential proposed the poses, r²SCAN+rVV10 relaxed the best, and the other functionals took its lowest structure, which they relaxed again on metals and left as it was elsewhere, so another form may be lower in them. Each value is for the lowest structure found in which the adsorbate stays whole, counted from the clean slab and the free adsorbate, and is negative for binding. A member that reacted in every start, or in effect in its lowest structure, is missing. Reactions weren't searched for and no barrier was calculated, so a member with no remark on a lower product may be only metastable too. Members can also differ in their cell, as each one's coverage shows, and unlike surfaces in their slab's thickness and in how fully they're ended. The methods beyond DFT are single points on r²SCAN+rVV10's structures. The RPA takes the whole slab and PBEsol's orbitals, and rSE adds renormalised single excitations. A CCSD(T)-corrected value is RPA+rSE's on the slab, or failing that r²SCAN+rVV10's, plus CCSD(T)'s difference from it on a capped cluster."], "members": [{"member": "MoF6", "note": "0.7 per nm²; no bond to the surface; in r²SCAN+rVV10 its class is unchecked against measurements; in RPA+rSE its class is unchecked against measurements", "RPA+rSE": -0.24, "RPA": -0.18, "r²SCAN+rVV10": -0.28, "rev-vdW-DF2": -0.18, "RPBE-D3": -0.23, "HSE06-D3": -0.34, "ωB97M-V": -0.26}, {"member": "WF6", "note": "0.7 per nm²; no bond to the surface; in r²SCAN+rVV10 its class is unchecked against measurements; in RPA+rSE its class is unchecked against measurements", "RPA+rSE": -0.24, "RPA": -0.18, "r²SCAN+rVV10": -0.28, "rev-vdW-DF2": -0.19, "RPBE-D3": -0.26, "HSE06-D3": -0.35, "ωB97M-V": -0.27}], "agreement": {"margin": 0.05, "all methods": {"on_each_member's_sign": {"agree": 2, "disagree": 0}, "on_each_pair's_order": {"agree": 0, "disagree": 0, "too_close_to_tell": 1}}, "RPA against RPA+rSE": {"on_each_member's_sign": {"agree": 2, "disagree": 0}, "on_each_pair's_order": {"agree": 0, "disagree": 0, "too_close_to_tell": 1}, "mean_difference": 0.06, "mean_absolute_difference_as_percent_of_the_mean_size": 25.0, "mean_absolute_difference_in_changes_between_members_as_percent_of_their_mean_size": null}, "r²SCAN+rVV10 against RPA+rSE": {"on_each_member's_sign": {"agree": 2, "disagree": 0}, "on_each_pair's_order": {"agree": 0, "disagree": 0, "too_close_to_tell": 1}, "mean_difference": -0.04, "mean_absolute_difference_as_percent_of_the_mean_size": 16.7, "mean_absolute_difference_in_changes_between_members_as_percent_of_their_mean_size": null}, "rev-vdW-DF2 against RPA+rSE": {"on_each_member's_sign": {"agree": 2, "disagree": 0}, "on_each_pair's_order": {"agree": 0, "disagree": 0, "too_close_to_tell": 1}, "mean_difference": 0.055, "mean_absolute_difference_as_percent_of_the_mean_size": 22.9, "mean_absolute_difference_in_changes_between_members_as_percent_of_their_mean_size": null}, "RPBE-D3 against RPA+rSE": {"on_each_member's_sign": {"agree": 2, "disagree": 0}, "on_each_pair's_order": {"agree": 0, "disagree": 0, "too_close_to_tell": 1}, "mean_difference": -0.005, "mean_absolute_difference_as_percent_of_the_mean_size": 6.2, "mean_absolute_difference_in_changes_between_members_as_percent_of_their_mean_size": null}, "HSE06-D3 against RPA+rSE": {"on_each_member's_sign": {"agree": 2, "disagree": 0}, "on_each_pair's_order": {"agree": 0, "disagree": 0, "too_close_to_tell": 1}, "mean_difference": -0.105, "mean_absolute_difference_as_percent_of_the_mean_size": 43.8, "mean_absolute_difference_in_changes_between_members_as_percent_of_their_mean_size": null}, "ωB97M-V against RPA+rSE": {"on_each_member's_sign": {"agree": 2, "disagree": 0}, "on_each_pair's_order": {"agree": 0, "disagree": 0, "too_close_to_tell": 1}, "mean_difference": -0.025, "mean_absolute_difference_as_percent_of_the_mean_size": 10.4, "mean_absolute_difference_in_changes_between_members_as_percent_of_their_mean_size": null}}}]}